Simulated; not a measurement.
{"material": "amorphous As₁₃Si₉S₅₅.₄Te₂₂.₆", "family": "chalcogenide glasses", "design": {"Ge": 0, "As": 13, "Sb": 0, "Si": 9, "Ga": 0, "chalcogens": {"S": 71, "Te": 29}}, "nominal_atomic_percent": {"As": 13, "Si": 9, "S": 55.38, "Te": 22.62}, "method": "One small cell of this glass, which a learned potential quenched from the melt. r²SCAN-D3 in the DFT code relaxed the atoms without spin, in a cell whose volume the potential had set, and HSE06 was run on the result. A gap lies between a cell's highest filled and lowest empty levels at Γ. The gap without tail states leaves about four orbitals per hundred atoms out of each band. The formation energy is from the elements' crystals, with no correction. The quench is many orders of magnitude faster than any real melt's, and the glass has no hydrogen or pores, so a deposited film may be denser or lighter. This composition may crystallise or unmix when it is really melted. In tests r²SCAN-D3 lowered the potential's resting cells by 20 to 75 meV/atom, so the potential's structures are approximate.", "check_against_measurements": "None of these values has been checked against measurements.", "atoms_in_the_cell": {"As": 10, "S": 44, "Si": 7, "Te": 18}, "shows_crystalline_order": false, "formation_energy_ev_per_atom": -0.154, "r2scan_gap_ev": 1.439, "r2scan_gap_without_tail_states_ev": 1.724, "hse06_gap_ev": 1.972, "hse06_gap_without_tail_states_ev": 2.272, "relaxation": {"converged": true, "steps": 24, "energy_change_ev": -2.795, "largest_force_left_ev_per_angstrom": 0.052}, "structure_from_the_learned_potential": {"cubic_cell_side_angstrom": 13.321, "positions_angstrom": {"As": [[11.509, 3.821, 7.605], [2.97, 10.382, 8.684], [12.833, 11.363, 5.699], [1.399, 3.428, 3.052], [7.523, 12.384, 1.279], [12.277, 3.343, 11.18], [3.949, 2.83, 5.486], [7.524, 3.269, 13.082], [10.764, 9.605, 10.396], [2.653, 13.004, 6.365]], "S": [[0.824, 9.586, 5.197], [11.53, 11.256, 11.807], [7.113, 7.034, 9.805], [9.535, 4.715, 10.729], [7.678, 3.295, 2.035], [11.445, 0.856, 1.623], [10.382, 7.066, 8.33], [9.276, 1.861, 12.698], [10.814, 7.769, 11.77], [9.387, 1.706, 8.911], [12.847, 2.127, 8.325], [2.638, 4.518, 4.643], [6.389, 3.507, 9.822], [9.66, 3.827, 2.273], [5.236, 5.632, 12.799], [10.736, 2.962, 5.645], [0.5, 1.863, 4.456], [8.164, 4.731, 7.417], [12.743, 4.626, 3.165], [12.981, 10.306, 12.909], [4.178, 2.427, 2.227], [3.299, 8.904, 13.132], [11.432, 10.236, 7.115], [2.71, 1.84, 7.125], [8.53, 10.007, 10.639], [1.09, 2.537, 11.457], [12.89, 5.391, 10.287], [6.622, 1.492, 6.757], [12.084, 4.042, 0.009], [6.494, 13.178, 3.168], [4.073, 12.22, 7.947], [12.23, 10.338, 1.498], [13.233, 4.878, 6.58], [0.542, 0.662, 12.048], [4.966, 11.764, 12.572], [4.733, 9.431, 9.827], [2.122, 11.197, 10.633], [4.808, 4.431, 6.844], [6.15, 10.665, 0.592], [6.149, 1.51, 12.781], [0.731, 12.292, 7.414], [8.932, 11.251, 2.645], [6.693, 12.965, 9.738], [8.85, 12.145, 7.138]], "Si": [[10.939, 6.277, 10.24], [3.805, 10.267, 11.571], [6.475, 3.424, 7.669], [7.861, 0.417, 8.141], [10.658, 2.65, 0.76], [12.649, 3.565, 4.994], [7.83, 5.073, 9.502]], "Te": [[8.609, 12.355, 11.14], [1.741, 10.297, 3.054], [1.809, 7.42, 11.915], [7.226, 8.659, 6.851], [9.868, 9.578, 1.226], [3.912, 2.273, 13.16], [11.293, 0.268, 8.347], [6.964, 11.171, 5.815], [4.364, 10.199, 4.051], [4.127, 13.318, 2.764], [3.626, 5.583, 10.979], [12.446, 8.09, 7.432], [7.42, 7.638, 2.459], [0.52, 0.737, 1.162], [5.122, 6.169, 3.046], [8.807, 7.547, 4.876], [6.966, 7.226, 12.289], [4.195, 7.671, 5.174]]}}, "structure_relaxed_by_dft": {"cubic_cell_side_angstrom": 13.321, "positions_angstrom": {"As": [[11.279, 3.426, 7.718], [2.792, 10.296, 8.559], [12.85, 11.232, 5.41], [1.583, 4.027, 3.393], [7.369, 12.353, 1.237], [12.503, 3.354, 11.262], [3.749, 2.951, 6.068], [7.596, 3.394, 0.396], [11.038, 9.838, 10.023], [2.327, 13.118, 6.357]], "S": [[0.921, 9.483, 4.954], [11.709, 11.543, 11.49], [7.024, 6.973, 9.583], [9.755, 5.018, 10.816], [8.14, 2.867, 2.545], [11.618, 0.878, 1.404], [10.607, 6.999, 8.217], [9.29, 2.142, 12.772], [11.433, 8.112, 11.471], [9.371, 1.304, 8.798], [12.637, 1.697, 8.356], [2.555, 4.788, 5.333], [6.807, 3.436, 10.127], [9.864, 3.984, 2.316], [5.303, 5.968, 12.652], [10.698, 2.944, 5.544], [0.591, 2.208, 4.344], [8.131, 4.671, 7.457], [12.931, 5.215, 3.609], [12.82, 10.653, 12.945], [4.357, 2.454, 3.01], [3.165, 9.134, 13.003], [11.276, 9.978, 6.375], [2.515, 1.74, 7.545], [8.738, 9.864, 10.237], [1.339, 2.661, 11.39], [13.111, 5.367, 10.302], [6.469, 1.586, 6.889], [12.249, 4.175, 0.068], [6.74, 13.081, 3.364], [3.916, 11.975, 7.481], [11.703, 10.507, 1.362], [13.159, 4.546, 6.989], [0.874, 0.808, 12.152], [4.568, 12.141, 12.457], [4.601, 9.573, 9.781], [1.985, 11.387, 10.406], [4.604, 4.326, 7.653], [5.592, 11.073, 0.626], [6.07, 1.768, 13.232], [0.553, 12.004, 7.357], [8.314, 10.596, 2.334], [6.544, 12.75, 9.552], [8.511, 12.137, 6.581]], "Si": [[11.246, 6.433, 10.16], [3.623, 10.508, 11.423], [6.491, 3.392, 8.007], [7.742, 0.214, 7.977], [10.824, 2.772, 0.796], [12.593, 3.739, 5.101], [8.034, 5.11, 9.547]], "Te": [[8.259, 12.058, 11.083], [1.646, 9.708, 2.654], [1.663, 7.566, 11.941], [8.055, 8.06, 6.373], [9.596, 9.436, 0.681], [4.03, 2.774, 0.644], [11.187, 13.113, 8.097], [6.713, 10.408, 6.187], [4.329, 9.932, 3.471], [4.4, 13.315, 3.462], [3.624, 5.801, 10.994], [12.336, 7.714, 6.635], [7.109, 6.988, 2.349], [0.696, 1.059, 1.234], [5.207, 5.852, 3.878], [9.291, 7.435, 4.051], [6.892, 7.703, 11.873], [4.223, 8.076, 5.409]]}}, "run_times": ["a learned potential's quench at 0.5 K/ps in LAMMPS, 4 melts to a run, 4 runs (399 to 401 atoms): 5,088 to 7,345 s each on 4 vCPUs (AMD EPYC).", "a learned potential's quench of 6 small cells in LAMMPS (79 atoms): 208 s on 4 vCPUs (AMD EPYC).", "r²SCAN-D3 relaxation, 6 runs (76 to 79 atoms): 162 to 400 s each on 16 vCPUs (AMD EPYC, Intel Xeon).", "r²SCAN-D3 single point, 6 runs (76 to 79 atoms): 11 to 25 s each on 16 vCPUs (Intel Xeon).", "HSE06 single point, 6 runs (76 to 79 atoms): 26 to 75 s each on 16 vCPUs (Intel Xeon)."]}